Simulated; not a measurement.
{"what": "One Ar atom of 50 eV hits Si(100)-(2×1), with one Br on each dimer atom, at 30° from the normal, as an ion from a plasma would", "aimed_at": "point 2 of an evenly scattered sequence, travelling at 36° from the x axis", "series": "Other records change one of the energy, the projectile, the angle, the aim and the surface.", "method": "Born–Oppenheimer dynamics on r²SCAN forces from plane-wave PAW DFT in VASP, at a cutoff of 400 eV, with the PAW files Si_GW, H_GW, Br_GW and Ar_GW, the Γ point, Gaussian smearing of 0.08 eV and no dipole correction. Our script moved the atoms by velocity Verlet, with a varying time step. The slab was relaxed in r²SCAN, to forces of 0.04 eV/Å, and starts at rest, with no thermal or zero-point motion. The Ar arrives as a neutral atom with 50 eV far from the surface, and stands for an ion that has been neutralised on its way in. The atoms at the slab's back are on weak springs, with friction and a mass of at least 16 daltons, so that they take up the shock as a deep solid would. Atoms over 6.1 Å to the side of the first contact have a weaker friction, which takes up what would have spread sideways, unless the projectile has touched them or they're off their sites. Spin-polarised states are tried as atoms come loose. They're also tried every 70 steps while a bond is broken. From 465 fs on, up to 32 more trials come every four steps while a recoil of B, C, N, O, S, Se, Mo or W that has been torn from its bonds has no moment, or has come back with a high spin (when a lower one is tried), and up to 20 of them every ten steps while a bond is broken and there's no spin. A torn recoil counts as loose. If a trial's state is lower, and the atom or group that gains the moment is loose, that gets the difference back as motion, having been pulled back by too high a state. Otherwise the difference is lost. Whatever comes clear of the slab is taken out of the cell, and its energy is corrected for the rest of its way by calculating it and the slab apart. The run ends 60 fs after the last atom had 1 eV or was on its way out, or at a limit of time or steps. It goes on for up to 510 fs after the hardest collision while a halogen, or a projectile heavier than He, is driven in and most of the energy is potential, since it may then rebound. If a bond has changed, an atom other than H is over 2 Å from its place, or the slab has gained or lost an atom, it's then relaxed with its back held, which is a sudden quench.", "surface": "The slab was cut from the bulk crystal, with 7 atomic layers and an H-capped back. The lowest 2 layers and their H are held. For this impact it was repeated sideways, to 2 times the area and thickened by 2.7 Å of its crystal. The cell is Si₁₄₄Br₁₆H₃₂, over 236 Å², and 13.7 Å thick. Here only 64 atoms count as its back, and the rest are free.", "known_errors": "This is one trajectory, and no yield or mean. The first collision changes smoothly with the aim and the energy, but what leaves and what damage stays can change wholly with a shift of a few tenths of an Å, as a real surface's vibrations would bring. The surface is undamaged, where one under a plasma is soon disordered. The electrons stay in their ground state, so an ion's neutralisation energy and any heating of the electrons are left out. Along the part of its path that lies no more than 1 Å outside the slab, Lindhard and Scharff's formula puts the projectile's loss to them at 3.3 eV (7% of its energy), which is only a rough guide for so slow an atom. The usual cells' sizes and frictions were tested with the learned potential NEP89 and a ZBL repulsion, on 780 impacts of Ar at 25 to 75 eV on 13 surfaces, against cells of about 800 to 1,500 atoms, which for the amorphous ones were wider but no deeper. The projectile's fate was the same in 97%, and the energy that it kept differed by a mean 0.4% of the impact's. Where either cell lost an atom off its top, both lost as many in about 70%. The counts of broken bonds differed by 28% of their mean. This sort of impact hasn't been checked against measurements.", "depths": "Depths count down from the host's top, which is the highest atom of its own elements in the slab at rest, outside any loose molecule, and are negative above that. Bonds are judged by distance.", "first_atoms_near_the_line_of_flight_in_r²SCAN": [{"atom": "Br", "depth_Å": -2.1, "off_the_line_by_Å": 1.73, "bonded_to": "1 Si", "its_shortest_bond_Å": 2.22, "Bader_charge_e": -0.65}, {"atom": "Si", "depth_Å": 1.21, "off_the_line_by_Å": 1.54, "bonded_to": "4 Si", "its_shortest_bond_Å": 2.35}, {"atom": "Si", "depth_Å": 2.45, "off_the_line_by_Å": 0.69, "bonded_to": "4 Si", "its_shortest_bond_Å": 2.37}, {"atom": "Si", "depth_Å": 3.84, "off_the_line_by_Å": 0.97, "bonded_to": "4 Si", "its_shortest_bond_Å": 2.37}], "outcome_in_r²SCAN": "The Ar hasn't left by the end, when it's 3.7 Å beneath the host's top, with 0.2 eV of kinetic energy. Nothing leaves within 564 fs. The impact reaches the slab's back, so the slab wasn't relaxed.", "the_trajectory_in_r²SCAN": {"fs": 564, "steps": 252, "the_projectile's_greatest_depth_Å": 4.78, "its_closest_approaches_Å": {"Br": 1.86, "Si": 1.43}, "falls_to_a_lower_electronic_state": ["0.03 eV at 69 fs"], "greatest_kinetic_energy_of_one_of_the_slab's_atoms_eV": {"Si": {"in_the_trajectory": 23.2, "from_a_head-on_collision_of_two_free_atoms": 48.48}, "Br": {"in_the_trajectory": 4.09, "from_a_head-on_collision_of_two_free_atoms": 44.44}}, "where_the_energy_is_at_the_end_eV": {"the_motion_of_all_that_left": 0.0, "the_motion_of_all_that_stayed": 7.37, "potential_energy": 22.63, "taken_up_by_friction": 19.97, "lost_in_changes_of_electronic_state": 0.03, "lost_by_the_total's_error": 0.0}, "some_steps": {"columns": ["fs", "the projectile's depth, Å", "its kinetic energy, eV", "its nearest atom, Å", "the slab's kinetic energy, eV", "the potential energy, eV"], "rows": [[0.8, -4.96, 50.04, "Br 3.88", 0.0, -0.04], [5.0, -4.39, 49.98, "Br 3.36", 0.0, 0.02], [9.2, -3.83, 49.46, "Br 2.85", 0.0, 0.54], [13.4, -3.27, 47.16, "Br 2.37", 0.02, 2.8], [17.8, -2.71, 41.5, "Br 2.00", 0.25, 8.24], [22.6, -2.14, 36.03, "Br 1.86", 1.44, 12.53], [27.5, -1.57, 36.56, "Br 2.02", 3.64, 9.8], [32.3, -0.98, 40.32, "Br 2.40", 5.41, 4.28], [53.1, 1.44, 9.96, "Si 1.43", 16.96, 23.23], [222.0, 2.84, 0.81, "Si 2.88", 14.38, 28.01], [384.0, 4.65, 0.71, "Si 2.81", 9.08, 25.72], [555.0, 3.67, 0.2, "Si 2.68", 6.95, 23.12]]}}, "the_hardest_collision": {"about": "The step with the greatest force on the projectile, before anything had left. Its potential energy counts from the slab at rest and the projectile far away, and is a single point in each method on r²SCAN's structures. ", "fs": 53.1, "depth_Å": 1.44, "nearest_atom": "Si", "distance_Å": 1.43, "r²SCAN_force_eV_per_Å": 57.8, "the_projectile's_kinetic_energy_eV": 9.96, "potential_energy_eV": {"r²SCAN": 23.24, "r²SCAN+rVV10": 23.03, "PBEsol": 21.97, "RPBE": 23.82, "HSE06": 23.41}, "the_methods'_spread": "1.85 eV, which is 4% of the impact's energy"}, "starting_structure": {"about": "36 atoms at and beneath the first contact, relaxed in r²SCAN. All places are in Cartesian Å, with x and y from the aim, and z from the host's top. The line of flight crosses x = y = 0 at z = 4.09.", "cell": [[10.872, 10.872, 0.0], [-10.872, 10.872, 0.0], [0.0, 0.0, 27.7]], "r²SCAN_gap_on_these_k-points_eV": 1.2, "atoms": ["Br 2.33 -0.37 2.10", "Br -0.37 2.34 2.10", "Br -0.39 -3.08 2.10", "Br -3.09 -0.38 2.10", "Br 5.05 2.35 2.10", "Br 2.35 5.06 2.10", "Si 2.84 -0.88 -0.01", "Si -0.88 2.85 0.00", "Si 0.13 -3.59 -0.01", "Si -3.60 0.13 0.00", "Si 4.55 -2.58 0.00", "Si -2.59 4.56 -0.01", "Si 5.56 1.84 -0.01", "Si 1.83 5.57 0.00", "Si 1.83 -5.30 0.00", "Si -5.31 1.84 -0.01", "Si -1.81 1.05 -1.20", "Si 0.91 3.77 -1.20", "Si -4.52 -1.66 -1.20", "Si 3.63 -4.38 -1.20", "Si 1.05 -1.80 -1.21", "Si 3.76 0.92 -1.21", "Si -1.67 -4.52 -1.21", "Si -0.38 -0.37 -2.45", "Si 2.34 2.35 -2.45", "Si -3.10 -3.09 -2.45", "Si 2.34 -3.09 -2.69", "Si -3.09 2.34 -2.69", "Si 5.06 -0.38 -2.69", "Si -0.38 5.06 -2.69", "Si 0.98 0.99 -3.84", "Si -1.74 -1.73 -3.84", "Si 3.70 -1.73 -4.02", "Si -1.74 3.70 -4.02", "Si 2.31 -0.35 -5.29", "Si -0.35 2.31 -5.29"]}, "run_times": ["r²SCAN relaxation in VASP (192 atoms): 1,240 s on 32 vCPUs (AMD EPYC).", "single points of a free atom or molecule in VASP, in several spin states (r²SCAN) (1 atoms): 32 s on 16 vCPUs (AMD EPYC).", "a leg of a r²SCAN trajectory in VASP, 10 runs (193 atoms): 4,342 to 8,131 s each on 32 vCPUs (AMD EPYC).", "single points in VASP (r²SCAN, r²SCAN+rVV10, PBEsol, RPBE), 2 runs (192 to 193 atoms): 472 to 563 s each on 32 vCPUs (AMD EPYC).", "single points of a free atom or molecule in VASP, in several spin states (r²SCAN, r²SCAN+rVV10, PBEsol, RPBE) (1 atoms): 54 s on 16 vCPUs (AMD EPYC).", "r²SCAN single point in VASP, with Bader's charges by critic2 (192 atoms): 284 s on 32 vCPUs (AMD EPYC).", "single points in VASP (r²SCAN, HSE06), 2 runs (192 to 193 atoms): 1,729 to 2,211 s each on 32 vCPUs (AMD EPYC, Intel Xeon).", "single points of a free atom or molecule in VASP, in several spin states (r²SCAN, HSE06) (1 atoms): 52 s on 16 vCPUs (AMD EPYC)."]}